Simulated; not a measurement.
{"formula": "Y3Pt2CuIn3", "space_group": "P-62m", "property": "plasma frequency and Fermi velocity", "method": {"name": "r²SCAN", "program": "The DFT code and BoltzTraP2 26.3.1", "known_error": "In our tests on 28 metals, its plasma frequencies missed the measured ones by 13% in the median and were mostly too high, most of all in the magnets Fe and FeSn, at 1.7 and 2.6 times the measured."}, "notes": ["BoltzTraP2 interpolated the bands from 247 irreducible k-points. The sums over the Fermi surface are at 300 K, without spin–orbit coupling. The plasma frequency is Drude's, unscreened. All electrons are taken to have one mean free path λ, which isn't calculated. Correlations that make electrons heavier are left out."], "values": {"plasma_frequency_eV": 3.98, "rms_fermi_velocity_1e5_m_per_s": 4.59, "resistivity_times_mean_free_path_1e-16_ohm_m2": 16.9, "lowest_plasma_frequency_eV": 3.02, "highest_plasma_frequency_eV": 5.42, "resistivity_times_mean_free_path_along_best_axis_1e-16_ohm_m2": 10.4, "resistivity_times_mean_free_path_along_worst_axis_1e-16_ohm_m2": 24.5}, "structure": {"cell": {"a": 7.653, "c": 3.777}, "sites": [["Y", "3f", 0.4127, 0, 0], ["Pt", "2d", "1/3", "2/3", 0.5], ["Cu", "1a", 0, 0, 0], ["In", "3g", 0.7492, 0, 0.5]], "relaxed_in": "r²SCAN", "starting_structure": "a guess, made by putting other elements into another crystal's structure, and relaxing or resizing it with learned potentials"}, "ground_state": {"method": "r²SCAN", "program": "dft", "energy_above_hull_meV_per_atom": 0, "magnetic_order": "none"}, "notes_on_the_results": {"notes": ["The plasma frequency is 3.02 eV in the ab plane and 5.42 along c, with a root mean square of 3.98. On their own k-mesh, these sums have 0.61 states per eV and atom at the Fermi level.", "The resistivity times λ is 24.5 × 10⁻¹⁶ Ω m² in the ab plane and 10.4 along c, with a harmonic mean of 16.9."]}, "run_times": {"this_property": ["r²SCAN single point with band energies, 2 runs (9 atoms, 275 k-points): 22 s (bands at 49 k-points) and 33 s (bands at 108 k-points) on 4 vCPUs (AMD EPYC).", "r²SCAN single point with band energies, 3 runs (9 atoms, 275 k-points): from 15 s (bands at 247 k-points) to 23 s (bands at 320 k-points) on 16 vCPUs (AMD EPYC), summing to 57 s.", "BoltzTraP2, band interpolation and Boltzmann transport, 3 runs (9 atoms, 6 bands): from 6 s (108 irreducible k-points) to 7 s (247 irreducible k-points) on 4 vCPUs (Intel Xeon), summing to 20 s.", "Together these used 20 vCPU-minutes."]}}